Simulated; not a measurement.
{"formula": "Sc2Cr2C3", "space_group": "C2/m", "property": "altermagnetism and spin splitting", "method": {"name": "r²SCAN", "program": "dft", "known_error": "Its classing of a given order agreed with a second analysis for all 137 antiferromagnets in our tests, so it is as sure as the calculated order and structure."}, "notes": ["In the calculated order, spins are opposed in all of the Cr–Cr pairs at 2.64 Å and in none at 3.13 Å. The real crystal's pattern can be another."], "caution": "The crystal's structure or ground state is in some doubt; see the notes after the results.", "values": {"is_altermagnet": false, "largest_spin_moment_within_a_sphere_μB": 0.83}, "structure": {"cell": {"a": 10.764, "b": 3.131, "c": 5.323, "beta": 112.31}, "sites": [["Sc", "4i", 0.3882, 0, 0.1652], ["Cr", "4i", 0.1594, 0, 0.324], ["C", "2a", 0, 0, 0], ["C", "4i", 0.244, 0, 0.7275]], "relaxed_in": "r²SCAN", "starting_structure": "a guess, made by putting other elements into another crystal's structure, and relaxing or resizing it with learned potentials"}, "ground_state": {"method": "r²SCAN", "program": "dft", "energy_above_hull_meV_per_atom": 0, "magnetic_order": "antiferromagnetic"}, "notes_on_the_results": {"notes": ["It isn't an altermagnet, since a translation takes one spin's atoms to the other's, which makes the two spins' bands the same at every k-point. None of the orders that were searched is one.", "The remaining notes are on the crystal's structure and ground state.", "DFT often gives a metal weak moments that the real one lacks, so this one's may not be real."]}}